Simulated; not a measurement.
{"formula": "YPd4Ge12", "space_group": "Im-3", "property": "plasma frequency and Fermi velocity", "method": {"name": "r²SCAN", "program": "The DFT code and BoltzTraP2 26.3.1", "known_error": "In our tests on 28 metals, its plasma frequencies missed the measured ones by 13% in the median and were mostly too high, most of all in the magnets Fe and FeSn, at 1.7 and 2.6 times the measured."}, "notes": ["BoltzTraP2 interpolated the bands from 273 irreducible k-points. The sums over the Fermi surface are at 300 K, without spin–orbit coupling. The plasma frequency is Drude's, unscreened. All electrons are taken to have one mean free path λ, which isn't calculated. Correlations that make electrons heavier are left out."], "values": {"plasma_frequency_eV": 3.34, "rms_fermi_velocity_1e5_m_per_s": 3.7, "resistivity_times_mean_free_path_1e-16_ohm_m2": 18.8}, "structure": {"cell": {"a": 8.623}, "sites": [["Y", "2a", 0, 0, 0], ["Pd", "8c", 0.25, 0.25, 0.25], ["Ge", "24g", 0, 0.1508, 0.3541]], "relaxed_in": "r²SCAN", "starting_structure": "a guess, made by putting other elements into a known structure and scaling its cell"}, "ground_state": {"method": "r²SCAN", "program": "dft", "energy_above_hull_meV_per_atom": 149, "magnetic_order": "none"}, "notes_on_the_results": {"notes": ["On their own k-mesh, these sums have 0.59 states per eV and atom at the Fermi level."]}, "run_times": {"this_property": ["r²SCAN single point with band energies, 7 runs (17 atoms, 6×6×6 k-mesh): from 14 s (bands at 45 k-points) to 57 s (bands at 320 k-points) on 16 vCPUs (Intel Xeon), summing to 4.0 min.", "BoltzTraP2, band interpolation and Boltzmann transport, 4 runs (17 atoms, 6 bands): from 4 s (23 irreducible k-points) to 8 s (273 irreducible k-points) on 4 vCPUs (AMD EPYC), summing to 25 s.", "Together these used 65 vCPU-minutes."]}}